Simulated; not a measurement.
{"material": "I4/mcm Mo₂B(211) on F-43m CuI(110)", "family": "metals on semiconductors and insulators", "design": {"substrate": "CuI", "film": "Mo2B", "fit": 1}, "method": "One abrupt interface between two stoichiometric slabs in vacuum, at 0 K, with the film strained to the substrate. Indices are on the axes of each space group's standard setting. Each crystal was relaxed beforehand in r²SCAN+rVV10 in VASP. The learned potential PET-MAD ranked its faces and endings, and with D3 chose the arrangement, and but for magnetic metals and some other magnets set the film's thinning and inner displacements and each slab's far face, which DFT holds as they are. r²SCAN+rVV10 in our DFT code (PAW, 480 eV, dipole correction) relaxed up to 6 Å on each side of the interface, and the same atoms of each slab alone, for up to three pairs of endings. The values are those of the pair with the highest work of separation less the cost of its two cuts, which is the potential's less what the bare slabs gain in DFT. Band edges are those of the unstrained bulk crystals in HSE06, plus any spin–orbit shift from r²SCAN in VASP, lined up by the atoms' potentials in each slab's middle, and followed to the interface along any field there.", "check_against_measurements": {"summary": "The barriers were compared with published measurements on 249 pairs, whatever face was measured and with a pair's two barriers related by its measured gap, and were 0.45 eV off for electrons and 0.53 for holes (root mean square), with the largest misses on wide gaps. Their differences between two substrates under one metal beat predicting none, though for electrons only narrowly without the gaps of over 5 eV, but those between two metals on one substrate didn't: they were 0.44 eV off against 0.38, though 70% of those measured at 0.2 eV or more had the right sign. The works were compared with those of 62 pairs, mostly from liquid drops on ceramics or glass and then raised by 28% (the median by which the solid metals' calculated surface energies exceed their liquids' measured surface tensions), and were 0.76 J/m² too high on average, most of all on nitrides, SiC and diamond, and their differences were worse than predicting none (1.04 against 0.54 J/m²). The dipole is unchecked. Where two metals' barriers were calculated to differ by 0.65 eV or more, the measured difference was typically a third of that, so a ranking of metals is the calculation's, and may not hold in real contacts. The 25 electron barriers that were calculated at 0.6 eV or less, with 1.5 eV or more for holes, were 0.5 eV too low on average. About a fifth of the library was added after this comparison: most of its magnets, ordered alloys and semimetals, every crystal of over 24 atoms, and those with Pr, Nd or a noble gas. Eleven electron barriers with those metals, seven of them Cr's, were then 0.77 eV off, or 0.43 without Cr on BN, which was 2.2 eV too low. Three more were stopped unfinished.", "properties": {"electron barrier": {"bar": "missed, with an error in a change of substrate of 0.63 eV, against a bar of 0.40 and 1.31 for predicting no change", "least_change_taken_as_resolved": "0.65 eV"}, "hole barrier": {"bar": "missed, with an error in a change of substrate of 0.80 eV, against a bar of 0.40 and 1.71 for predicting no change", "least_change_taken_as_resolved": "0.8 eV"}}, "failed": {"a barrier's change between two metals on one substrate": "an error of 0.44 eV, against a bar of 0.40 and 0.38 for predicting no change", "work of separation": "an error in a change of 1.04 J/m², against a bar of 0.45 and 0.54 for predicting no change"}}, "known_limit": "Against measurements of liquid metals on crystals with a gap, this method's works of separation did worse than predicting no change. They are those of ideal, clean faces, and can be many times the measured ones, above all on diamond, SiC and nitrides. Our DFT code often warns that a k-mesh, which is shifted off Γ, lacks the crystal's symmetry. For 107 bulk crystals with that warning, the HSE06 gaps were within 0.1 eV of VASP's. Its effect on the slabs is untested.", "warnings": ["Nothing tests how far the two crystals would react in time, or whether this interface could be grown. Other faces, endings or oxygen contents can give very different values."], "caution": "Some of these results are doubtful; see the notes after them.", "substrate": {"formula": "CuI", "space_group": "F-43m", "lattice_lengths_A": [5.985, 5.985, 5.985], "face": "(110)", "cells_in_the_ending": 1, "outer_planes_before_relaxing": "CuI, CuI at 2.1 Å", "on_the_relaxed_bare_face": "each element's outermost atom lies at a depth of 0.0 Å for I and 1.3 Å for Cu", "hse06_gap_eV": 2.56, "r2scan_rvv10_gap_without_spin_orbit_coupling_eV": 1.67, "spin_orbit_coupling_included": true, "bare_ionisation_energy_eV": 5.44, "bare_electron_affinity_eV": 2.88}, "film": {"formula": "Mo2B", "space_group": "I4/mcm", "lattice_lengths_A": [5.533, 5.533, 4.753], "face": "(211)", "cells_in_the_ending": 1, "outer_planes_before_relaxing": "MoB, Mo₂ at 0.5 Å, MoB at 1.0 Å, MoB at 2.3 Å", "on_the_relaxed_bare_face": "each element's outermost atom lies at a depth of 0.0 Å for B and 0.2 Å for Mo", "note": "The lattice lengths are the unstrained crystal's, and the bare levels the strained film's.", "bare_work_function_eV": 4.74}, "fit": "3 cells of Mo₂B(211) on 4 of CuI(110), with [01-1] along [1-1-2], in 101.3 Å² and 180 atoms; the film is strained by +3.9% and −1.9% in the plane and −0.5% along its normal", "values": {"electron_barrier_eV": 1.28, "hole_barrier_eV": 1.27, "work_of_separation_J_per_m2": 1.83, "shortest_distance_across_A": 2.04, "interface_dipole_eV": 0.58}, "standard_errors": {}, "definitions": {"electron_barrier_eV": "The substrate's conduction edge less the Fermi level.", "hole_barrier_eV": "The Fermi level less the substrate's valence edge.", "work_of_separation_J_per_m2": "The energy to part the interface into two relaxed slabs, with the film still strained.", "shortest_distance_across_A": "The shortest distance between an atom of the substrate and one of the film.", "interface_dipole_eV": "How far joining raises the film's levels against the substrate's, from where a common vacuum level puts them."}, "search": ["the learned potential PET-MAD, with D3's dispersion, relaxed 32 placings, and has a work of separation of 1.88 J/m² for this one", "CuI ends, before relaxing and in one cell of its face, in CuI, CuI at 2.1 Å", "Mo₂B ends, before relaxing and in one cell of its face, in MoB, Mo₂ at 0.5 Å, MoB at 1.0 Å, MoB at 2.3 Å"], "other_endings": [], "bonding": "shortest distance across 2.04 Å (B–Cu, the film's atom first); contacts within 1.17 times their covalent radii and 0.7 Å of both atoms' shortest: B–Cu 5.9 per nm² at 2.04–2.27 Å, Mo–Cu 8.9 per nm² at 2.55–2.72 Å, Mo–I 10.9 per nm² at 2.74–3.05 Å", "structure": {"cell_A": [[4.232, 5.985, 0.0], [-12.696, 5.985, 0.0], [0.0, 0.0, 44.8]], "symbols": "Cu I Cu I Cu I Cu I Cu I Cu I Cu I Cu I Cu I Cu I Cu I Cu I Cu I Cu I Cu I Cu I Cu I Cu I Cu I Cu I Cu I Cu I Cu I Cu I Cu I Cu I Cu I Cu I Cu I Cu I Cu I Cu I Cu I Cu I Cu I Cu I B Mo Mo Mo Mo B B Mo Mo Mo Mo B B Mo Mo Mo Mo B B Mo Mo Mo Mo B B Mo Mo Mo Mo B B Mo Mo Mo Mo B B Mo Mo Mo Mo B B Mo Mo Mo Mo B B Mo Mo Mo Mo B B Mo Mo Mo Mo B B Mo Mo Mo Mo B B Mo Mo Mo Mo B B Mo Mo Mo Mo B B Mo Mo Mo Mo B B Mo Mo Mo Mo B B Mo Mo Mo Mo B B Mo Mo Mo Mo B B Mo Mo Mo Mo B", "substrate_atoms": 72, "positions_from_the_learned_potential_A": [[-8.48, 6.65, 8.4], [-6.36, 7.42, 7.21], [-6.33, 8.7, 9.39], [-8.45, 10.33, 9.52], [-8.46, 5.94, 11.52], [-6.34, 7.43, 11.65], [-6.35, 8.98, 13.72], [-8.46, 10.47, 13.72], [-8.46, 5.99, 15.84], [-6.35, 7.48, 15.84], [-6.35, 8.98, 17.95], [-8.46, 10.47, 17.95], [-8.54, 6.33, 19.78], [-6.29, 7.6, 20.04], [-6.21, 9.52, 21.83], [-8.7, 9.95, 22.18], [-8.04, 5.44, 24.41], [-5.42, 8.18, 23.96], [-4.25, 6.65, 8.4], [-2.13, 7.42, 7.21], [-2.09, 8.7, 9.39], [-8.45, 4.35, 9.52], [-4.23, 5.94, 11.52], [-2.11, 7.43, 11.65], [-2.12, 8.98, 13.72], [-8.46, 4.49, 13.72], [-4.23, 5.99, 15.84], [-2.12, 7.48, 15.84], [-2.12, 8.98, 17.95], [-8.46, 4.49, 17.95], [-4.37, 5.93, 20.06], [-2.1, 7.39, 20.06], [-5.95, 3.89, 20.62], [-8.13, 4.77, 21.85], [-5.49, 4.9, 24.47], [-1.64, 7.99, 24.25], [-0.02, 0.67, 8.4], [-10.6, 7.42, 7.21], [-10.56, 8.7, 9.39], [0.01, 4.35, 9.52], [-8.46, 11.93, 11.52], [-10.58, 7.43, 11.65], [2.12, 2.99, 13.72], [0.0, 4.49, 13.72], [0.0, 0.0, 15.84], [-10.58, 7.48, 15.84], [2.12, 2.99, 17.95], [0.0, 4.49, 17.95], [-8.42, 11.75, 20.24], [-10.75, 7.49, 20.09], [1.17, 3.39, 24.29], [-0.06, 4.46, 22.25], [-8.92, 9.28, 24.77], [-10.77, 6.27, 24.13], [-0.02, 6.65, 8.4], [-2.13, 1.43, 7.21], [-2.09, 2.72, 9.39], [-4.22, 4.35, 9.52], [0.01, 5.94, 11.52], [-2.11, 1.45, 11.65], [-2.12, 2.99, 13.72], [-4.23, 4.49, 13.72], [0.0, 5.99, 15.84], [-2.12, 1.5, 15.84], [-2.12, 2.99, 17.95], [-4.23, 4.49, 17.95], [0.07, 5.98, 20.04], [-2.08, 1.45, 20.1], [-2.12, 2.91, 22.26], [-4.07, 4.62, 22.26], [-0.51, 5.17, 24.8], [-1.94, 1.04, 24.08], [-3.73, 9.69, 37.59], [-8.5, 7.84, 37.39], [-9.87, 5.12, 37.31], [-5.73, 8.46, 37.15], [-6.98, 5.7, 36.97], [-7.66, 9.99, 37.06], [-7.23, 7.48, 35.52], [-3.69, 9.71, 35.36], [-4.91, 6.99, 35.17], [-9.29, 6.28, 35.14], [-6.33, 9.62, 34.77], [-6.94, 5.77, 34.62], [-6.58, 3.62, 33.46], [-7.29, 7.59, 33.26], [-8.57, 4.92, 32.93], [-4.27, 8.27, 32.92], [-5.64, 5.61, 32.5], [-6.26, 9.4, 32.29], [-5.99, 7.69, 31.38], [-6.6, 3.5, 31.16], [-7.97, 8.86, 30.74], [-7.91, 6.2, 30.72], [-4.96, 9.51, 30.38], [-5.67, 5.51, 30.21], [-9.52, 5.35, 29.0], [-5.93, 7.5, 28.91], [-7.22, 4.81, 28.53], [-7.31, 10.14, 28.49], [-8.58, 7.4, 28.29], [-5.0, 9.61, 28.06], [-4.57, 7.15, 26.82], [-9.46, 5.44, 26.65], [-6.49, 8.64, 26.47], [-6.6, 6.06, 26.44], [-3.75, 9.23, 26.05], [-8.47, 7.5, 26.06], [-7.96, 11.68, 37.59], [-0.04, 3.85, 37.39], [-1.4, 1.13, 37.31], [2.73, 4.47, 37.15], [-11.21, 7.69, 36.97], [0.8, 6.0, 37.06], [1.24, 3.49, 35.52], [-7.92, 11.7, 35.36], [-9.14, 8.98, 35.17], [-0.82, 2.29, 35.14], [2.14, 5.63, 34.77], [-11.17, 7.76, 34.62], [-10.81, 5.61, 33.46], [1.17, 3.6, 33.26], [-0.11, 0.93, 32.93], [-8.51, 10.27, 32.92], [-9.88, 7.61, 32.5], [2.2, 5.41, 32.29], [2.48, 3.7, 31.38], [-10.84, 5.5, 31.16], [0.49, 4.86, 30.73], [0.57, 2.22, 30.73], [3.51, 5.52, 30.4], [-9.9, 7.52, 30.21], [-1.07, 1.38, 29.05], [-10.15, 9.5, 28.89], [-11.45, 6.82, 28.55], [1.14, 6.13, 28.5], [-0.08, 3.4, 28.26], [3.44, 5.65, 28.15], [-8.78, 9.18, 26.83], [-1.05, 1.45, 26.72], [2.01, 4.67, 26.48], [-10.76, 8.01, 26.31], [-7.99, 11.32, 26.23], [-0.08, 3.48, 26.04], [0.5, 7.69, 37.59], [-4.27, 5.85, 37.39], [-5.63, 3.13, 37.31], [-1.5, 6.46, 37.15], [-2.75, 3.7, 36.97], [-3.43, 8.0, 37.06], [-3.0, 5.49, 35.52], [0.55, 7.71, 35.36], [-0.67, 4.99, 35.17], [-5.05, 4.28, 35.14], [-2.09, 7.62, 34.77], [-2.71, 3.77, 34.62], [-2.35, 1.62, 33.46], [-3.06, 5.6, 33.26], [-4.34, 2.92, 32.93], [-0.04, 6.28, 32.92], [-1.41, 3.62, 32.5], [-2.03, 7.41, 32.29], [-1.76, 5.7, 31.38], [-2.37, 1.51, 31.16], [-3.74, 6.85, 30.74], [-3.66, 4.2, 30.72], [-0.73, 7.51, 30.39], [-1.42, 3.49, 30.2], [-5.31, 3.35, 29.05], [-1.7, 5.48, 28.91], [-2.98, 2.81, 28.53], [-3.09, 8.11, 28.5], [-4.35, 5.38, 28.31], [-0.79, 7.59, 28.12], [-0.35, 5.19, 26.84], [-5.26, 3.42, 26.75], [-2.32, 6.61, 26.51], [-2.41, 4.03, 26.36], [0.48, 7.35, 26.15], [-4.3, 5.48, 26.08]], "relaxed_positions_A": [[-8.48, 6.65, 8.4], [-6.36, 7.42, 7.21], [-6.33, 8.7, 9.39], [-8.45, 10.33, 9.52], [-8.46, 5.94, 11.52], [-6.34, 7.43, 11.65], [-6.35, 8.98, 13.72], [-8.46, 10.47, 13.72], [-8.46, 5.99, 15.84], [-6.35, 7.48, 15.84], [-6.35, 8.98, 17.95], [-8.46, 10.47, 17.95], [-8.56, 6.35, 19.77], [-6.29, 7.58, 20.03], [-6.2, 9.47, 21.86], [-8.69, 9.95, 22.14], [-8.06, 5.34, 24.37], [-5.47, 8.14, 23.94], [-4.25, 6.65, 8.4], [-2.13, 7.42, 7.21], [-2.09, 8.7, 9.39], [-8.45, 4.35, 9.52], [-4.23, 5.94, 11.52], [-2.11, 7.43, 11.65], [-2.12, 8.98, 13.72], [-8.46, 4.49, 13.72], [-4.23, 5.99, 15.84], [-2.12, 7.48, 15.84], [-2.12, 8.98, 17.95], [-8.46, 4.49, 17.95], [-4.38, 5.9, 20.09], [-2.11, 7.39, 20.04], [-5.96, 3.85, 20.72], [-8.16, 4.76, 21.8], [-5.54, 4.77, 24.52], [-1.67, 7.96, 24.21], [-0.02, 0.67, 8.4], [-10.6, 7.42, 7.21], [-10.56, 8.7, 9.39], [0.01, 4.35, 9.52], [-8.46, 11.93, 11.52], [-10.58, 7.43, 11.65], [2.12, 2.99, 13.72], [0.0, 4.49, 13.72], [0.0, 0.0, 15.84], [-10.58, 7.48, 15.84], [2.12, 2.99, 17.95], [0.0, 4.49, 17.95], [-8.46, 11.76, 20.24], [-10.78, 7.49, 20.08], [1.22, 3.42, 24.31], [-0.07, 4.46, 22.27], [-8.88, 9.32, 24.81], [-10.78, 6.28, 24.13], [-0.02, 6.65, 8.4], [-2.13, 1.43, 7.21], [-2.09, 2.72, 9.39], [-4.22, 4.35, 9.52], [0.01, 5.94, 11.52], [-2.11, 1.45, 11.65], [-2.12, 2.99, 13.72], [-4.23, 4.49, 13.72], [0.0, 5.99, 15.84], [-2.12, 1.5, 15.84], [-2.12, 2.99, 17.95], [-4.23, 4.49, 17.95], [0.05, 5.95, 20.08], [-2.1, 1.46, 20.08], [-2.12, 2.89, 22.26], [-4.07, 4.61, 22.3], [-0.52, 5.15, 24.82], [-1.96, 1.05, 24.08], [-3.72, 9.7, 37.64], [-8.48, 7.86, 37.44], [-9.85, 5.14, 37.35], [-5.71, 8.47, 37.2], [-6.97, 5.71, 37.02], [-7.64, 10.01, 37.11], [-7.21, 7.5, 35.57], [-3.67, 9.72, 35.41], [-4.89, 7.01, 35.22], [-9.27, 6.29, 35.19], [-6.31, 9.63, 34.82], [-6.92, 5.78, 34.67], [-6.56, 3.64, 33.51], [-7.28, 7.61, 33.3], [-8.56, 4.93, 32.98], [-4.26, 8.29, 32.97], [-5.63, 5.63, 32.55], [-6.24, 9.42, 32.34], [-5.97, 7.71, 31.43], [-6.59, 3.52, 31.21], [-7.96, 8.86, 30.8], [-7.87, 6.19, 30.75], [-4.99, 9.52, 30.38], [-5.63, 5.46, 30.23], [-9.52, 5.41, 29.06], [-5.9, 7.49, 28.96], [-7.22, 4.82, 28.58], [-7.3, 10.15, 28.51], [-8.56, 7.45, 28.32], [-4.98, 9.59, 28.07], [-4.58, 7.15, 26.81], [-9.43, 5.44, 26.68], [-6.46, 8.63, 26.48], [-6.63, 6.06, 26.43], [-3.73, 9.21, 26.07], [-8.48, 7.49, 26.09], [-7.95, 11.7, 37.64], [-0.02, 3.87, 37.44], [-1.38, 1.15, 37.35], [2.75, 4.48, 37.2], [-11.2, 7.71, 37.02], [0.82, 6.02, 37.11], [1.25, 3.51, 35.57], [-7.9, 11.72, 35.41], [-9.12, 9.0, 35.22], [-0.8, 2.3, 35.19], [2.16, 5.64, 34.82], [-11.16, 7.78, 34.67], [-10.79, 5.63, 33.51], [1.19, 3.62, 33.3], [-0.09, 0.94, 32.98], [-8.49, 10.28, 32.97], [-9.86, 7.62, 32.55], [2.22, 5.43, 32.34], [2.49, 3.72, 31.43], [-10.82, 5.52, 31.21], [0.5, 4.87, 30.8], [0.6, 2.22, 30.76], [3.5, 5.54, 30.41], [-9.86, 7.46, 30.23], [-1.07, 1.46, 29.12], [-10.13, 9.48, 28.95], [-11.46, 6.83, 28.61], [1.15, 6.16, 28.53], [-0.07, 3.44, 28.27], [3.43, 5.64, 28.19], [-8.77, 9.18, 26.84], [-1.05, 1.46, 26.75], [2.04, 4.68, 26.52], [-10.75, 8.01, 26.35], [-7.98, 11.36, 26.28], [-0.08, 3.46, 26.04], [0.52, 7.71, 37.64], [-4.25, 5.86, 37.44], [-5.62, 3.15, 37.35], [-1.48, 6.48, 37.2], [-2.73, 3.72, 37.02], [-3.41, 8.01, 37.11], [-2.98, 5.51, 35.57], [0.56, 7.73, 35.41], [-0.66, 5.01, 35.22], [-5.04, 4.3, 35.19], [-2.08, 7.64, 34.82], [-2.69, 3.79, 34.67], [-2.33, 1.64, 33.51], [-3.04, 5.62, 33.3], [-4.32, 2.94, 32.98], [-0.02, 6.29, 32.97], [-1.4, 3.63, 32.55], [-2.01, 7.43, 32.34], [-1.74, 5.71, 31.43], [-2.35, 1.52, 31.21], [-3.73, 6.86, 30.8], [-3.63, 4.2, 30.76], [-0.74, 7.52, 30.4], [-1.37, 3.44, 30.21], [-5.31, 3.42, 29.11], [-1.67, 5.45, 28.96], [-2.98, 2.83, 28.58], [-3.09, 8.13, 28.53], [-4.34, 5.42, 28.32], [-0.79, 7.58, 28.16], [-0.32, 5.21, 26.86], [-5.25, 3.41, 26.77], [-2.32, 6.62, 26.55], [-2.41, 4.02, 26.39], [0.47, 7.37, 26.2], [-4.3, 5.46, 26.09]], "largest_force_eV_per_A": 0.066}, "notes_on_the_results": {"warnings": ["The joined cell has rearranged, moving an atom of Cu in CuI by 2.7 Å, and another search could end elsewhere.", "The crystals have begun to react or mix, and the values include that. These atoms have lost at least half of their shortest bonds to their own crystal, and are bonded to the other: 2 I of CuI (from Cu to Mo) and 2 Cu of CuI (from I to B).", "Alone, the slab of CuI has rearranged, moving an atom of Cu by 1.4 Å. Its bare levels are that slab's, and the work is measured against it.", "In the joined cell, through much of the slab of Mo₂B, some distances between neighbours have changed by about 0.4 Å beyond any strain, so it may no longer have the structure that is named."]}, "run_times": ["structure search with the learned potential PET-MAD and D3 (180 atoms): 451 s on 16 vCPUs (AMD EPYC).", "r²SCAN+rVV10 potentials and edges of a bulk crystal in our DFT code (2 atoms): 13 s on 16 vCPUs (Intel Xeon).", "HSE06 band edges of a bulk crystal in our DFT code (2 atoms): 7 s on 16 vCPUs (AMD EPYC).", "r²SCAN+rVV10 relaxation of a slab in our DFT code, 3 runs (72 to 180 atoms): 46 to 619 s each on 16 vCPUs (AMD EPYC).", "r²SCAN+rVV10 single point of a slab in our DFT code (180 atoms): 272 s on 60 vCPUs (AMD EPYC).", "r²SCAN+rVV10 single point of a slab in our DFT code, 2 runs (72 to 108 atoms): 48 to 119 s each on 16 vCPUs (AMD EPYC)."]}